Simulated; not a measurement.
{"formula": "Zr2Ta4Al3C3", "space_group": "C2/c", "property": "Bader charges", "method": {"name": "r²SCAN, with Bader's analysis of the density", "program": "our DFT code", "known_error": "In our tests on over 100 crystals, our DFT code's and VASP's mean charges of an element differed by 0.01 e in the median, and by about 0.3 e at most, in perchlorates, where our DFT code's match a calculation with all the electrons."}, "notes": ["A Bader charge is not an oxidation state: in a salt it's usually smaller, and in an alloy it also counts how the atoms share the space.", "Our own script averages the atoms' charges, and gives any maximum of the density on a bond between two like atoms of a non-metal or metalloid to those atoms.", "Electrons between the atoms, as in an electride, count as an atom's unless the density has a maximum there.", "The values leave out spin–orbit coupling."], "caution": "The crystal's structure or ground state is in some doubt; see the notes after the results.", "structure": {"cell": {"a": 9.478, "b": 5.463, "c": 14.357, "beta": 103.01}, "sites": [["Zr", "8f", 0.0443, 0.0811, 0.8934], ["Ta", "8f", 0.1112, 0.409, 0.0825], ["Ta", "8f", 0.2255, 0.4201, 0.4175], ["Al", "4e", 0, 0.4521, 0.25], ["Al", "8f", 0.2315, 0.1458, 0.2513], ["C", "4c", 0.25, 0.25, 0], ["C", "8f", 0.0838, 0.2512, 0.5001]], "relaxed_in": "r²SCAN", "starting_structure": "a guess, made by putting other elements into a known structure and scaling its cell"}, "values": {"mean_charges_e": {"Zr": 1.58, "Ta": 1.01, "Al": -0.39, "C": -2.0}, "mean_basin_volumes_Å3": {"Zr": 14.7, "Ta": 15.3, "Al": 18.5, "C": 11.7}}, "ground_state": {"method": "r²SCAN", "program": "our DFT code", "energy_above_hull_meV_per_atom": 0, "magnetic_order": "none"}, "notes_on_the_results": {"notes": ["The remaining notes are on the crystal's structure and ground state.", "The crystal's relaxation moved far from the starting structure."]}, "run_times": {"this_property": ["Our DFT code, r²SCAN single point with Bader charges (24 atoms, 243 k-points): 38 s on 16 vCPUs (Intel Xeon)."]}}